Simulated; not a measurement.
{"formula": "La2YSbO7", "space_group": "Imma", "property": "phonon spectrum", "method": {"name": "harmonic phonons by finite displacements in r²SCAN", "program": "The DFT code for the forces and phonopy 4.13 for the interpolation, with our own scripts for the force constants and sums", "known_error": "In our tests of r²SCAN on insulators without moments, the highest optical frequency at Γ, without any longitudinal shift, was typically 1.3% from the measured one (91 crystals) and the entropy at 298 K 1.2% (62), with nine in ten within about 6 and 4%, but one soft polar mode was 30% too low."}, "notes": ["The force constants are from frozen waves at 5 distinct wavevectors, on a superlattice that is at least 15 Å across.", "The LO–TO splitting is from Born charges and ε∞ found by perturbation theory with r²SCAN.", "The sums over the modes are given whether or not the crystal survives to each temperature, and leave out anharmonicity and thermal expansion.", "An instability between the calculated wavevectors could be missed, as could a weak one to a uniform strain.", "The Debye temperature is that of a Debye spectrum with the same mean frequency, and can lie far from the usual one, which rests on the sound waves.", "The dispersion's lines are in the reciprocal axes of the conventional cell, and run from Γ up to the wave that doubles the primitive cell. A point with * is interpolated, which is least sure for the lowest branches, and can make a real mode imaginary. At ζ = 0 the longitudinal modes have their shift for that direction.", "Wavevectors q are in the reciprocal axes of the conventional cell.", "The values leave out spin–orbit coupling.", "The remaining notes are on the crystal's structure and ground state.", "The gap in r²SCAN is typically 20 to 30% too narrow, by our tests."], "structure": {"cell": {"a": 7.644, "b": 7.741, "c": 10.881}, "sites": [["La", "4a", 0, 0, 0], ["La", "4c", 0.25, 0.25, 0.25], ["Y", "4d", 0.25, 0.25, 0.75], ["Sb", "4b", 0, 0, 0.5], ["O", "4e", 0, 0.25, 0.1296], ["O", "4e", 0, 0.25, 0.4436], ["O", "4e", 0, 0.25, 0.857], ["O", "16j", 0.1899, 0.0252, 0.6231]], "relaxed_in": "r²SCAN", "starting_structure": "a guess, made by putting other elements into another crystal's structure, and relaxing or resizing it with learned potentials"}, "values": {"has_imaginary_modes": false, "highest_frequency_cm-1": 743, "optical_frequencies_at_gamma_cm-1": [32, 63, 84, 84, 94, 98, 99, 115, 127, 139, 142, 143, 155, 155, 164, 172, 176, 182, 193, 207, 212, 217, 244, 252, 252, 268, 268, 281, 289, 290, 300, 303, 304, 319, 338, 340, 344, 345, 347, 354, 366, 366, 384, 386, 388, 392, 426, 450, 476, 477, 483, 509, 532, 541, 555, 578, 583, 604, 630, 658, 677, 702, 739], "frequencies_at_zone_boundary_cm-1": {"q = (0, 0, 1)": [25, 80, 85, 88, 90, 93, 101, 109, 110, 118, 118, 133, 139, 146, 153, 158, 159, 166, 170, 179, 196, 201, 202, 211, 222, 227, 228, 241, 244, 261, 269, 299, 299, 314, 316, 323, 333, 338, 339, 341, 351, 352, 354, 356, 362, 387, 392, 407, 408, 424, 450, 463, 519, 522, 522, 524, 530, 561, 565, 574, 618, 675, 684, 689, 692, 743], "q = (0, 1/2, 1/2)": [39, 65, 71, 74, 81, 101, 107, 114, 121, 128, 130, 131, 135, 139, 142, 148, 159, 162, 165, 181, 191, 198, 206, 218, 221, 224, 232, 236, 237, 270, 293, 295, 310, 310, 316, 317, 318, 323, 343, 345, 354, 357, 361, 372, 379, 380, 385, 390, 404, 434, 460, 494, 496, 498, 515, 520, 549, 557, 581, 613, 626, 628, 651, 673, 733, 737], "q = (1/2, 0, 1/2)": [55, 70, 73, 79, 80, 85, 98, 98, 116, 126, 134, 134, 140, 145, 146, 147, 158, 160, 170, 172, 180, 194, 197, 213, 225, 229, 240, 252, 266, 275, 277, 278, 295, 305, 310, 326, 326, 332, 341, 342, 343, 345, 369, 370, 370, 384, 388, 399, 407, 408, 476, 487, 499, 510, 515, 526, 547, 566, 571, 593, 626, 629, 676, 696, 704, 740], "q = (1/2, 1/2, 0)": [62, 62, 86, 86, 95, 95, 102, 102, 126, 126, 131, 131, 140, 140, 150, 150, 153, 153, 181, 181, 199, 199, 204, 204, 225, 225, 228, 228, 254, 254, 288, 288, 300, 300, 320, 320, 332, 332, 342, 342, 352, 352, 368, 368, 377, 377, 389, 389, 406, 406, 487, 487, 498, 498, 526, 526, 543, 543, 600, 600, 625, 625, 668, 668, 733, 733]}, "dispersion_cm-1": {"(ζ, 0, 0)": {"ζ = 0": [0, 0, 0, 32, 63, 83, 92, 94, 98, 99, 115, 139, 140, 142, 143, 155, 159, 172, 176, 182, 193, 198, 207, 212, 217, 244, 252, 253, 268, 268, 281, 289, 290, 301, 303, 304, 319, 338, 340, 344, 345, 354, 366, 367, 381, 384, 388, 392, 426, 431, 476, 477, 483, 509, 517, 532, 541, 555, 578, 583, 630, 658, 677, 677, 702, 739], "ζ = 1/2*": [62, 62, 67, 78, 84, 85, 102, 104, 107, 119, 121, 135, 135, 145, 145, 155, 159, 161, 167, 183, 195, 195, 201, 211, 216, 225, 230, 256, 261, 267, 278, 286, 294, 315, 315, 316, 319, 336, 338, 342, 345, 356, 361, 365, 376, 384, 395, 400, 406, 408, 475, 478, 507, 514, 523, 527, 550, 557, 558, 576, 629, 672, 676, 676, 703, 740], "ζ = 1": [25, 80, 85, 88, 90, 93, 101, 109, 110, 118, 118, 133, 139, 146, 153, 158, 159, 166, 170, 179, 196, 201, 202, 211, 222, 227, 228, 241, 244, 261, 269, 299, 299, 314, 316, 323, 333, 338, 339, 341, 351, 352, 354, 356, 362, 387, 392, 407, 408, 424, 450, 463, 519, 522, 522, 524, 530, 561, 565, 574, 618, 675, 684, 689, 692, 743]}, "(0, ζ, 0)": {"ζ = 0": [0, 0, 0, 32, 63, 84, 84, 94, 98, 99, 117, 127, 139, 143, 148, 155, 156, 164, 172, 176, 182, 193, 207, 217, 222, 244, 252, 252, 268, 273, 281, 289, 300, 303, 304, 313, 324, 338, 344, 345, 347, 354, 366, 367, 384, 386, 388, 392, 426, 450, 476, 477, 483, 509, 511, 532, 541, 555, 578, 604, 624, 630, 658, 701, 702, 739], "ζ = 1/2*": [40, 62, 74, 76, 96, 102, 105, 110, 117, 127, 128, 130, 131, 140, 141, 150, 150, 151, 167, 180, 196, 198, 214, 217, 221, 223, 232, 237, 238, 264, 288, 294, 305, 307, 310, 322, 324, 338, 340, 348, 352, 352, 362, 369, 375, 383, 385, 388, 405, 437, 460, 493, 494, 500, 523, 530, 534, 550, 604, 611, 616, 623, 652, 675, 731, 738], "ζ = 1": [25, 80, 85, 88, 90, 93, 101, 109, 110, 118, 118, 133, 139, 146, 153, 158, 159, 166, 170, 179, 196, 201, 202, 211, 222, 227, 228, 241, 244, 261, 269, 299, 299, 314, 316, 323, 333, 338, 339, 341, 351, 352, 354, 356, 362, 387, 392, 407, 408, 424, 450, 463, 519, 522, 522, 524, 530, 561, 565, 574, 618, 675, 684, 689, 692, 743]}, "(0, 0, ζ)": {"ζ = 0": [0, 0, 0, 32, 63, 83, 84, 95, 99, 106, 115, 127, 142, 143, 146, 155, 155, 164, 175, 176, 182, 193, 207, 212, 233, 244, 252, 252, 268, 268, 288, 289, 290, 300, 303, 319, 338, 340, 344, 345, 347, 354, 361, 366, 370, 384, 386, 392, 422, 450, 475, 476, 477, 483, 509, 532, 541, 555, 583, 604, 630, 658, 671, 677, 702, 739], "ζ = 1/2*": [35, 56, 57, 71, 91, 92, 93, 97, 108, 123, 125, 128, 129, 137, 148, 150, 161, 162, 165, 178, 180, 202, 204, 219, 228, 231, 240, 259, 261, 266, 272, 285, 301, 307, 317, 317, 331, 337, 339, 343, 349, 350, 358, 359, 377, 379, 393, 393, 419, 435, 453, 472, 498, 508, 517, 526, 551, 558, 568, 581, 624, 674, 676, 679, 699, 741], "ζ = 1": [25, 80, 85, 88, 90, 93, 101, 109, 110, 118, 118, 133, 139, 146, 153, 158, 159, 166, 170, 179, 196, 201, 202, 211, 222, 227, 228, 241, 244, 261, 269, 299, 299, 314, 316, 323, 333, 338, 339, 341, 351, 352, 354, 356, 362, 387, 392, 407, 408, 424, 450, 463, 519, 522, 522, 524, 530, 561, 565, 574, 618, 675, 684, 689, 692, 743]}}, "density_of_states": {"bin_width_cm-1": 40, "percent_of_modes": [1, 5, 9, 12, 7, 8, 5, 8, 10, 9, 3, 2, 6, 5, 3, 3, 3, 2, 2]}, "mean_frequency_cm-1": 317, "mean_frequency_by_element_cm-1": {"La": 130, "Y": 196, "Sb": 238, "O": 399}, "debye_temperature_of_the_mean_frequency_K": 608, "widest_gap_cm-1": 0, "zero_point_energy_meV_per_atom": 59.0, "vibrational_free_energy_meV_per_atom": {"50 K": 59, "100 K": 57, "200 K": 46, "298 K": 27, "600 K": -68, "1000 K": -251}, "vibrational_entropy_J_per_K_mol_atoms": {"50 K": 1.7, "100 K": 5.9, "200 K": 14.7, "298 K": 22.0, "600 K": 37.4, "1000 K": 49.7}, "isochoric_heat_capacity_J_per_K_mol_atoms": {"50 K": 3.6, "100 K": 9.1, "200 K": 16.4, "298 K": 20.0, "600 K": 23.5, "1000 K": 24.4}, "isochoric_specific_heat_at_298_K_J_per_g_K": 0.367, "mean_on_site_force_constant_N_per_m": {"La": 184, "Y": 242, "Sb": 549, "O": 176}, "rms_displacement_along_one_axis_at_298_K_Å": {"La": 0.081, "Y": 0.064, "Sb": 0.053, "O": 0.084}, "rms_displacement_along_one_axis_at_0_K_Å": {"La": 0.035, "Y": 0.034, "Sb": 0.028, "O": 0.058}, "rms_displacement_by_axis_at_298_K_Å": {"La": {"a": 0.089, "b": 0.068, "c": 0.084}, "Y": {"a": 0.065, "b": 0.061, "c": 0.064}, "Sb": {"a": 0.055, "b": 0.052, "c": 0.054}, "O": {"a": 0.09, "b": 0.08, "c": 0.083}}}, "ground_state": {"method": "r²SCAN", "program": "dft", "energy_above_hull_meV_per_atom": 0, "magnetic_order": "none"}, "notes_on_the_results": {"notes": ["The optical frequencies at Γ are without the shift of the longitudinal modes, which takes none above the highest.", "The zone's boundary is listed only where a wave doubles the cell. The softest mode there has 79% of its kinetic energy on La and 13% on O. La moves furthest.", "The spectrum has no gap wider than 6 cm⁻¹."]}, "run_times": {"this_property": ["r²SCAN single point (22 atoms, 4×4×4 k-mesh): 15 s on 4 vCPUs (AMD EPYC).", "r²SCAN single point, 93 runs: from 12 s (22 atoms, 4×4×4 k-mesh) to 34 s (44 atoms, 32 k-points) on 16 vCPUs (AMD EPYC), summing to 36 min.", "r²SCAN DFPT permittivity and Born charges with their ground state (22 atoms, 3×3×3 k-mesh, further k-points of its own for the field's response): 19 s on 16 vCPUs (AMD EPYC).", "phonopy, phonon spectrum and thermal properties from given force constants (22 atoms): 7 s on 4 vCPUs (AMD EPYC).", "phonopy, phonon density of states from given force constants (22 atoms): 4 s on 4 vCPUs (AMD EPYC).", "phonopy, phonon dispersion from given force constants (22 atoms): 2 s on 4 vCPUs (AMD EPYC).", "Together these used 9.7 vCPU-hours."]}}